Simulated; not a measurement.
{"material": "amorphous Sb₁₁Ge₈Te₆₉.₇Se₁₁.₃", "family": "chalcogenide glasses", "design": {"Ge": 8, "As": 0, "Sb": 11, "Si": 0, "Ga": 0, "chalcogens": {"Te": 86, "Se": 14}}, "nominal_atomic_percent": {"Sb": 11, "Ge": 8, "Te": 69.66, "Se": 11.34}, "method": "One small cell of this glass, which a learned potential quenched from the melt. r²SCAN-D3 in the DFT code relaxed the atoms without spin, in a cell whose volume the potential had set, and HSE06 was run on the result. A gap lies between a cell's highest filled and lowest empty levels at Γ. The gap without tail states leaves about four orbitals per hundred atoms out of each band. The formation energy is from the elements' crystals, with no correction. The quench is many orders of magnitude faster than any real melt's, and the glass has no hydrogen or pores, so a deposited film may be denser or lighter. This composition may crystallise or unmix when it is really melted. In tests r²SCAN-D3 lowered the potential's resting cells by 20 to 75 meV/atom, so the potential's structures are approximate.", "check_against_measurements": "None of these values has been checked against measurements.", "atoms_in_the_cell": {"Ge": 6, "Sb": 10, "Se": 9, "Te": 56}, "shows_crystalline_order": false, "formation_energy_ev_per_atom": 0.022, "r2scan_gap_ev": 0.347, "r2scan_gap_without_tail_states_ev": 0.884, "hse06_gap_ev": 0.525, "hse06_gap_without_tail_states_ev": 1.179, "relaxation": {"converged": true, "steps": 20, "energy_change_ev": -2.451, "largest_force_left_ev_per_angstrom": 0.048}, "structure_from_the_learned_potential": {"cubic_cell_side_angstrom": 14.128, "positions_angstrom": {"Ge": [[4.88, 1.753, 1.196], [11.719, 12.944, 11.87], [7.29, 7.056, 6.611], [13.223, 10.619, 8.898], [7.762, 8.816, 12.108], [9.185, 9.986, 2.09]], "Sb": [[1.406, 11.274, 4.149], [12.088, 0.445, 3.701], [0.811, 7.783, 2.266], [9.381, 10.607, 5.629], [1.985, 3.93, 13.672], [13.948, 8.582, 12.342], [10.296, 7.128, 14.122], [7.155, 13.776, 3.128], [6.35, 10.797, 9.514], [10.526, 6.11, 8.087]], "Se": [[10.787, 9.719, 0.385], [9.9, 11.889, 3.301], [9.712, 7.517, 11.588], [5.941, 8.408, 10.661], [8.715, 1.28, 4.422], [12.884, 6.613, 13.748], [6.512, 8.075, 4.619], [0.524, 0.123, 3.224], [6.963, 10.312, 1.356]], "Te": [[11.295, 10.657, 10.668], [2.404, 7.339, 12.664], [4.387, 10.002, 7.326], [2.647, 1.196, 0.007], [12.5, 4.307, 1.845], [7.016, 4.708, 3.171], [0.031, 6.764, 10.072], [12.258, 3.108, 4.63], [8.105, 0.803, 10.836], [6.937, 7.926, 0.331], [8.993, 5.124, 5.931], [1.413, 10.833, 10.159], [2.57, 11.503, 0.283], [3.677, 4.778, 4.612], [0.14, 1.447, 10.732], [2.658, 8.599, 9.025], [2.931, 4.362, 10.399], [11.575, 2.077, 7.232], [13.167, 8.263, 7.718], [6.882, 0.44, 0.248], [10.499, 12.977, 0.062], [12.696, 4.239, 8.514], [4.822, 1.176, 3.726], [2.427, 12.69, 6.506], [8.963, 2.986, 2.318], [9.351, 4.004, 13.633], [0.139, 10.469, 1.139], [8.169, 11.381, 11.897], [0.147, 13.296, 12.334], [3.448, 7.832, 1.009], [2.051, 8.546, 4.689], [4.509, 12.37, 11.114], [1.105, 4.378, 2.322], [12.1, 7.341, 3.715], [1.583, 5.281, 6.353], [5.343, 6.076, 8.071], [12.924, 12.538, 7.106], [6.841, 4.623, 12.686], [3.851, 11.622, 2.729], [6.994, 13.432, 7.515], [9.12, 7.873, 3.685], [8.81, 4.8, 10.001], [13.538, 3.403, 12.553], [5.413, 3.727, 6.623], [12.343, 9.713, 5.203], [11.665, 1.199, 0.986], [1.973, 3.044, 8.008], [6.431, 11.752, 5.416], [10.866, 0.897, 10.532], [1.463, 1.006, 5.513], [7.952, 2.547, 8.608], [5.156, 4.422, 0.997], [10.033, 12.844, 7.268], [3.773, 0.254, 9.363], [4.861, 2.409, 10.856], [8.668, 8.795, 8.076]]}}, "structure_relaxed_by_dft": {"cubic_cell_side_angstrom": 14.128, "positions_angstrom": {"Ge": [[4.877, 1.62, 1.222], [11.701, 12.989, 11.864], [7.216, 7.279, 6.671], [13.233, 10.81, 9.015], [7.559, 8.654, 12.135], [9.247, 9.935, 2.18]], "Sb": [[1.589, 11.32, 3.907], [12.376, 0.204, 3.525], [0.458, 7.744, 2.179], [9.617, 10.796, 5.702], [2.004, 4.034, 13.593], [13.642, 8.417, 12.233], [10.21, 6.938, 0.129], [7.301, 13.557, 3.095], [6.315, 10.776, 9.499], [10.532, 6.462, 8.22]], "Se": [[10.691, 9.597, 0.361], [9.927, 11.958, 3.188], [9.696, 7.51, 11.668], [5.705, 8.324, 10.727], [8.801, 1.131, 4.346], [12.789, 6.44, 13.853], [6.55, 8.064, 4.537], [0.837, 0.373, 3.069], [6.965, 10.157, 1.445]], "Te": [[11.227, 10.704, 10.692], [2.089, 7.2, 12.179], [4.342, 9.973, 7.288], [2.636, 1.303, 14.059], [12.223, 4.379, 2.415], [7.192, 4.8, 2.942], [13.568, 6.794, 9.906], [12.736, 2.777, 4.724], [8.387, 0.751, 10.701], [6.994, 7.799, 0.422], [8.961, 5.332, 6.17], [1.412, 10.76, 10.329], [2.766, 10.488, 0.216], [3.494, 4.611, 4.696], [0.288, 1.387, 10.891], [2.52, 8.673, 8.866], [3.3, 4.103, 10.635], [10.619, 2.401, 6.79], [13.152, 8.625, 7.544], [6.948, 0.421, 0.289], [10.264, 13.118, 14.051], [12.152, 4.106, 8.335], [4.707, 0.78, 3.699], [2.615, 12.408, 6.35], [9.112, 2.922, 2.241], [9.495, 3.829, 13.523], [0.069, 10.59, 0.805], [7.802, 11.219, 12.077], [0.094, 13.202, 12.491], [3.099, 7.654, 0.628], [2.42, 8.585, 4.179], [4.798, 12.407, 11.322], [0.947, 4.773, 2.43], [12.324, 7.743, 4.104], [1.669, 5.538, 6.571], [5.485, 6.04, 8.202], [13.048, 12.812, 7.364], [7.024, 4.655, 12.571], [3.844, 12.277, 2.203], [7.014, 13.245, 7.719], [9.275, 7.909, 3.891], [9.055, 4.986, 10.368], [13.595, 3.536, 12.465], [5.375, 3.837, 6.604], [12.772, 10.378, 5.179], [11.736, 1.144, 0.894], [1.638, 3.509, 8.382], [6.736, 11.536, 5.582], [11.249, 1.048, 10.508], [1.332, 0.84, 5.535], [8.217, 2.689, 8.717], [5.21, 4.268, 1.102], [10.125, 13.015, 7.445], [3.242, 13.946, 9.601], [4.918, 1.876, 10.476], [8.534, 9.056, 8.096]]}}, "run_times": ["a learned potential's quench at 0.5 K/ps in LAMMPS, 4 melts to a run, 4 runs (399 to 401 atoms): 4,195 to 4,551 s each on 4 vCPUs (AMD EPYC).", "a learned potential's quench of 6 small cells in LAMMPS (77 atoms): 323 s on 4 vCPUs (AMD EPYC).", "r²SCAN-D3 relaxation, 6 runs (77 to 81 atoms): 315 to 633 s each on 16 vCPUs (Intel Xeon).", "r²SCAN-D3 single point, 6 runs (77 to 81 atoms): 15 to 26 s each on 16 vCPUs (Intel Xeon).", "HSE06 single point, 6 runs (77 to 81 atoms): 53 to 77 s each on 16 vCPUs (Intel Xeon)."]}